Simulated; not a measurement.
{"formula": "Sc4Mg3Al", "space_group": "R-3m", "property": "plasma frequency and Fermi velocity", "method": {"name": "r²SCAN", "program": "The DFT code and BoltzTraP2 26.3.1", "known_error": "In our tests on 28 metals, its plasma frequencies missed the measured ones by 13% in the median and were mostly too high, most of all in the magnets Fe and FeSn, at 1.7 and 2.6 times the measured."}, "notes": ["BoltzTraP2 interpolated the bands from 826 irreducible k-points. The sums over the Fermi surface are at 300 K, without spin–orbit coupling. The plasma frequency is Drude's, unscreened. All electrons are taken to have one mean free path λ, which isn't calculated. Correlations that make electrons heavier are left out."], "values": {"plasma_frequency_eV": 3.03, "rms_fermi_velocity_1e5_m_per_s": 2.92, "resistivity_times_mean_free_path_1e-16_ohm_m2": 16.7, "lowest_plasma_frequency_eV": 2.88, "highest_plasma_frequency_eV": 3.1, "resistivity_times_mean_free_path_along_best_axis_1e-16_ohm_m2": 15.7, "resistivity_times_mean_free_path_along_worst_axis_1e-16_ohm_m2": 18.9}, "structure": {"cell": {"a": 4.995, "c": 24.479}, "sites": [["Sc", "6c", 0, 0, 0.1282], ["Sc", "6c", 0, 0, 0.3786], ["Mg", "3a", 0, 0, 0], ["Mg", "6c", 0, 0, 0.2527], ["Al", "3b", 0, 0, 0.5]], "relaxed_in": "r²SCAN", "starting_structure": "a guess, made by putting other elements into a known structure and scaling its cell"}, "ground_state": {"method": "r²SCAN", "program": "dft", "energy_above_hull_meV_per_atom": 7, "magnetic_order": "none"}, "notes_on_the_results": {"notes": ["The plasma frequency is 3.10 eV in the ab plane and 2.88 along c, with a root mean square of 3.03. On their own k-mesh, these sums have 0.91 states per eV and atom at the Fermi level.", "The resistivity times λ is 15.7 × 10⁻¹⁶ Ω m² in the ab plane and 18.9 along c, with a harmonic mean of 16.7."]}, "run_times": {"this_property": ["r²SCAN single point with band energies (8 atoms, 256 k-points, bands at 58 k-points): 8 s on 4 vCPUs (AMD EPYC).", "r²SCAN single point with band energies, 6 runs (8 atoms, 256 k-points): from 6 s (bands at 320 k-points) to 18 s (bands at 826 k-points) on 16 vCPUs, summing to 73 s.", "BoltzTraP2, band interpolation and Boltzmann transport, 4 runs (8 atoms, 7 bands): from 3 s (132 irreducible k-points) to 6 s (826 irreducible k-points) on 4 vCPUs (AMD EPYC), summing to 16 s.", "Together these used 21 vCPU-minutes."]}}